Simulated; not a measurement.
{"property": "binding of a point defect to a dislocation", "host": "Cu", "host_structure": "fcc", "dislocation": "1/2⟨110⟩ edge dislocation", "burgers_vector": "1/2⟨110⟩, 2.52 Å long", "line": "⟨112⟩", "glide_plane": "{111}", "defect": "Rh in place of Cu", "series": ["Substitutes for Cu, and its vacancy, at the 1/2⟨110⟩ edge dislocation in Cu, by defect", "Rh in place of Cu at the dislocations of Cu, by dislocation", "Substitutional Rh at the 1/2⟨110⟩ edge dislocation in fcc elements, by host"], "definition": "The defect's energy in the perfect crystal less that at its best place found at the core, each over the same cell without it, so that a positive value means attraction. The defect is defined by the atoms added and removed, and may take any shape.", "cell": "A periodic cell of 744 atoms, 8.7 Å long along the line, has two straight dislocations of opposite sign. Each lies 22 Å from the nearest other, and the cell was strained to cancel its mean normal stresses across the line, which leaves shear stresses of up to 0.7 GPa. Like dislocations repeat every 39 Å on a glide plane, which makes a split or spread core narrower than a lone one. One dislocation takes the defect.", "method": "Plane-wave PAW DFT in our DFT code, at 0 K, with no vibrations or spin–orbit coupling. Every run has a cutoff of 330 eV (the middle of its fade, and below the program's default for many elements), with our DFT code's larger frozen core for Cu, and Gaussian smearing of 0.25 eV. PBEsol relaxed the structures, at its own lattice. The values in r²SCAN and RPBE are single points on those, scaled to each one's own volume. Each supercell's energy follows our DFT code's search for lower electronic states, magnetic ones included. The reference is a perfect supercell of 288 atoms with the same length along the line. Forces are under 0.02 eV/Å, with the atoms over 10 Å across the line from the defect held, on a 1×1×2 k-mesh that is shifted by a quarter step. Half-shifted meshes of 2×2×7 and 3×3×7 in the two cells, run from the same moments with no new search, change PBEsol's binding by -0.10 eV, which is added to each method's value. They also decide between places within 0.08 eV.", "search": "At the core the learned potential PET-MAD made 47 relaxations, from unlike sites and from random leaps. DFT relaxed 6 structures: the lowest of those and some sites picked for their strain or bonding. The perfect crystal was searched likewise, with 1 in DFT.", "known_errors": "This kind of calculation narrowly missed its check against measurements. r²SCAN gave 9 of 13 bindings within a factor of 1.5 (median error 18%), while H in Al, N in Fe, O in Ta and Ag in Al were 36 to 70% too weak. Differences between like cases had 13 of 16 signs right, but a median error of 53%, where 50% was allowed. That covers only the hosts Al, Fe, Ni, Cu, Ag, Ta and W. In a test with embedded-atom potentials, this cell bound a vacancy 16% more strongly in Al and 26% more strongly in Cu than a cell over twice as wide. In 5 DFT repeats, a line at least half as long again changed the binding by 0.015 eV (3%) on average. In 11 random cases, a search twice as wide and from another seed changed none by over 0.03 eV (3%). On nine bindings in Al, Cu, Mo and W, eight of them in smaller cells, r²SCAN in VASP differed by 0.012 eV (2%) on average, and by at most 0.035 eV (9%). On 27 in Al, Nb and Ta it differed by 0.029 eV (4%) on average, and most for Fe, whose moments differed too: by 0.12 eV (14%) in Ta, and by 0.23 eV in Nb, where our DFT code found no binding. In 58 tests of r²SCAN, PBEsol and RPBE on small cells, these settings gave forces within 0.5% of those at 600 eV with the default cores.", "binding_energy_eV": {"PBEsol": 0.08, "r²SCAN": 0.09, "RPBE": 0.03}, "agreement": "At least one is within 0.03 eV of zero, so the sign is unsure. They span 0.06 eV, or 90% of their mean size.", "by_place": {"about": "PBEsol's binding at each unlike place that it relaxed, on the relaxations' mesh, plus the finer meshes' change of the best place's binding. So the other rows can be 0.1 eV off.", "columns": ["x from the core's middle (Å)", "y", "the clean site's volume (% over the crystal's)", "nearest atoms", "binding (eV)"], "rows": [[4.1, 1.3, 5.9, "13 Cu at 2.49–2.94 Å", 0.08], [-4.0, 1.3, 5.8, "13 Cu at 2.49–2.98 Å", 0.07], [2.8, 1.3, 5.2, "13 Cu at 2.49–3.09 Å", 0.06], [15.9, -0.4, 0.0, "12 Cu at 2.54–2.56 Å", -0.01, "between the dislocations"], [-4.8, -2.9, -2.6, "12 Cu at 2.48–2.57 Å", -0.1], [4.8, -0.8, -2.5, "11 Cu at 2.45–2.58 Å", -0.17]]}, "structures_in_PBEsol": {"about": "Of the main states. Atoms are given in Å from the guest, with z along the line, and at the core y normal to {111}. The crystal's nearest neighbours are 2.52 Å apart. A Löwdin charge depends on its basis, and suits only a comparison of the two places.", "clean_core": {"atoms_unlike_the_crystal's_by_common_neighbour_analysis_in_4.36_ang_of_line": {"bcc": 2, "hcp": 10, "other": 8}}, "at_the_core": {"ang_from_the_core's_middle": 4.3, "side": "away from the extra half-plane (stretched)", "clean_site's_Voronoi_volume_percent_over_the_crystal's": 5.9, "nearest_atoms": "13 Cu at 2.49–2.94 Å", "ang_off_its_site": 0.02, "host_atoms_that_moved_over_0.3_bonds": 0, "Lowdin_charge_e": -0.4, "moment_added_to_the_cell_muB": 0.0, "atoms": ["Rh 0.00 0.00 0.00", "Cu -0.49 -2.15 -1.16", "Cu 0.73 -2.13 1.14", "Cu 1.30 2.09 0.60", "Cu -1.39 2.05 0.63", "Cu 1.38 0.04 2.15", "Cu -1.37 0.00 -2.18", "Cu -0.04 2.05 -1.58", "Cu -1.39 0.01 2.23", "Cu 1.37 0.05 -2.25", "Cu 2.70 0.11 -0.08", "Cu -2.71 0.02 0.05", "Cu -1.66 -2.07 0.98", "Cu 1.89 -2.02 -0.99", "Cu -0.04 2.03 2.78", "Cu -2.70 2.02 -1.55", "Cu 2.60 2.12 -1.61", "Cu -2.87 -2.06 -1.25"]}, "in_the_perfect_crystal": {"nearest_atoms": "12 Cu at 2.55 Å", "ang_off_its_site": 0.0, "host_atoms_that_moved_over_0.3_bonds": 0, "Lowdin_charge_e": -0.41, "moment_added_to_the_cell_muB": 0.0, "atoms": ["Rh 0.00 0.00 0.00", "Cu 1.28 0.00 2.21", "Cu -1.28 0.00 -2.21", "Cu 1.27 0.00 -2.21", "Cu -1.28 0.00 2.21", "Cu 0.00 -2.08 1.47", "Cu 0.00 2.08 -1.47", "Cu 1.27 -2.08 -0.73", "Cu -1.27 2.08 0.73", "Cu -1.28 -2.08 -0.73", "Cu 1.28 2.08 0.73", "Cu -2.55 0.00 0.00", "Cu 2.55 0.00 0.00", "Cu 0.00 -2.06 -2.91", "Cu 0.00 2.06 2.90", "Cu -2.52 -2.06 1.46", "Cu 2.52 -2.06 1.46", "Cu 2.52 2.06 -1.46", "Cu -2.52 2.06 -1.46"]}}, "run_times": ["PBEsol relaxation of the host alone in the dipole's cell, with a search for lower electronic states, in our DFT code (744 atoms): 177 s on one H200.", "a search of a defect's sites and shapes, with the learned potential PET-MAD, 2 runs (288 to 744 atoms): 124 to 266 s each on 16 vCPUs (AMD EPYC).", "PBEsol relaxation of the defect in the dipole's cell, with a search for lower electronic states, in our DFT code, 2 runs (744 atoms): 173 to 177 s each on one H200.", "PBEsol relaxation of the defect in the dipole's cell, with a search for lower electronic states, in our DFT code, 4 runs (744 atoms): 178 to 185 s each on one H100.", "PBEsol single point of the host alone in the dipole's cell, on a finer mesh, in our DFT code (744 atoms): 81 s on one H200.", "PBEsol single point of the defect in the dipole's cell, on a finer mesh, in our DFT code, 3 runs (744 atoms): 112 to 120 s each on one H100.", "r²SCAN single point of the defect in the dipole's cell, with a search for lower electronic states, in our DFT code (744 atoms): 303 s on one H100.", "r²SCAN single point of the host alone in the dipole's cell, with a search for lower electronic states, in our DFT code (744 atoms): 252 s on one H200.", "RPBE single point of the defect in the dipole's cell, with a search for lower electronic states, in our DFT code (744 atoms): 182 s on one H100.", "RPBE single point of the host alone in the dipole's cell, with a search for lower electronic states, in our DFT code (744 atoms): 149 s on one H200.", "PBEsol relaxation of the host alone in the perfect supercell, with a search for lower electronic states, in our DFT code (288 atoms): 675 s on 16 vCPUs (AMD EPYC).", "PBEsol relaxation of the defect in the perfect supercell, with a search for lower electronic states, in our DFT code (288 atoms): 1,180 s on 16 vCPUs (AMD EPYC).", "PBEsol single point of the host alone in the perfect supercell, on a finer mesh, in our DFT code (288 atoms): 26 s on one H200.", "PBEsol single point of the defect in the perfect supercell, on a finer mesh, in our DFT code (288 atoms): 25 s on one H200.", "r²SCAN single point of the defect in the perfect supercell, with a search for lower electronic states, in our DFT code (288 atoms): 1,998 s on 16 vCPUs (AMD EPYC).", "r²SCAN single point of the host alone in the perfect supercell, with a search for lower electronic states, in our DFT code (288 atoms): 1,146 s on 16 vCPUs (AMD EPYC).", "RPBE single point of the defect in the perfect supercell, with a search for lower electronic states, in our DFT code (288 atoms): 1,081 s on 16 vCPUs (AMD EPYC).", "RPBE single point of the host alone in the perfect supercell, with a search for lower electronic states, in our DFT code (288 atoms): 707 s on 16 vCPUs (AMD EPYC)."]}